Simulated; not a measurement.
{"material": "P-31c Ti₆O(10-11) on Pbcm TlF(100)", "family": "metals on semiconductors and insulators", "design": {"substrate": "TlF", "film": "Ti6O", "fit": 1}, "method": "One abrupt interface between two stoichiometric slabs in vacuum, at 0 K, with the film strained to the substrate. Indices are on the axes of each space group's standard setting. Each crystal was relaxed beforehand in r²SCAN+rVV10 in VASP. The learned potential PET-MAD ranked its faces and endings, and with D3 chose the arrangement, and but for magnetic metals and some other magnets set the film's thinning and inner displacements and each slab's far face, which DFT holds as they are. r²SCAN+rVV10 in our DFT code (PAW, 480 eV, dipole correction) relaxed up to 6 Å on each side of the interface, and the same atoms of each slab alone, for up to three pairs of endings. The values are those of the pair with the highest work of separation less the cost of its two cuts, which is the potential's less what the bare slabs gain in DFT. Band edges are those of the unstrained bulk crystals in HSE06, plus any spin–orbit shift from r²SCAN in VASP, lined up by the atoms' potentials in each slab's middle, and followed to the interface along any field there.", "check_against_measurements": {"summary": "The barriers were compared with published measurements on 249 pairs, whatever face was measured and with a pair's two barriers related by its measured gap, and were 0.45 eV off for electrons and 0.53 for holes (root mean square), with the largest misses on wide gaps. Their differences between two substrates under one metal beat predicting none, though for electrons only narrowly without the gaps of over 5 eV, but those between two metals on one substrate didn't: they were 0.44 eV off against 0.38, though 70% of those measured at 0.2 eV or more had the right sign. The works were compared with those of 62 pairs, mostly from liquid drops on ceramics or glass and then raised by 28% (the median by which the solid metals' calculated surface energies exceed their liquids' measured surface tensions), and were 0.76 J/m² too high on average, most of all on nitrides, SiC and diamond, and their differences were worse than predicting none (1.04 against 0.54 J/m²). The dipole is unchecked. Where two metals' barriers were calculated to differ by 0.65 eV or more, the measured difference was typically a third of that, so a ranking of metals is the calculation's, and may not hold in real contacts. The 25 electron barriers that were calculated at 0.6 eV or less, with 1.5 eV or more for holes, were 0.5 eV too low on average. About a fifth of the library was added after this comparison: most of its magnets, ordered alloys and semimetals, every crystal of over 24 atoms, and those with Pr, Nd or a noble gas. Eleven electron barriers with those metals, seven of them Cr's, were then 0.77 eV off, or 0.43 without Cr on BN, which was 2.2 eV too low. Three more were stopped unfinished.", "properties": {"electron barrier": {"bar": "missed, with an error in a change of substrate of 0.63 eV, against a bar of 0.40 and 1.31 for predicting no change", "least_change_taken_as_resolved": "0.65 eV"}, "hole barrier": {"bar": "missed, with an error in a change of substrate of 0.80 eV, against a bar of 0.40 and 1.71 for predicting no change", "least_change_taken_as_resolved": "0.8 eV"}}, "failed": {"a barrier's change between two metals on one substrate": "an error of 0.44 eV, against a bar of 0.40 and 0.38 for predicting no change", "work of separation": "an error in a change of 1.04 J/m², against a bar of 0.45 and 0.54 for predicting no change"}}, "known_limit": "Against measurements of liquid metals on crystals with a gap, this method's works of separation did worse than predicting no change. They are those of ideal, clean faces, and can be many times the measured ones, above all on diamond, SiC and nitrides.", "warnings": ["Nothing tests how far the two crystals would react in time, or whether this interface could be grown. Other faces, endings or oxygen contents can give very different values."], "caution": "Some of these results are doubtful; see the notes after them.", "substrate": {"formula": "TlF", "space_group": "Pbcm", "lattice_lengths_A": [6.046, 5.356, 5.044], "face": "(100)", "cells_in_the_ending": 1, "outer_planes_before_relaxing": "Tl₂, F₂ at 0.8 Å, F₂ at 2.4 Å", "on_the_relaxed_bare_face": "each element's outermost atom lies at a depth of 0.0 Å for Tl and 0.8 Å for F", "hse06_gap_eV": 3.49, "r2scan_rvv10_gap_without_spin_orbit_coupling_eV": 3.12, "spin_orbit_coupling_included": true, "bare_ionisation_energy_eV": 6.1, "bare_electron_affinity_eV": 2.6}, "film": {"formula": "Ti6O", "space_group": "P-31c", "lattice_lengths_A": [5.097, 5.097, 9.437], "face": "(10-11)", "cells_in_the_ending": 1, "outer_planes_before_relaxing": "Ti, Ti at 0.3 Å, Ti at 0.7 Å, Ti at 1.0 Å", "on_the_relaxed_bare_face": "each element's outermost atom lies at a depth of 0.0 Å for Ti and 1.9 Å for O", "note": "The lattice lengths are the unstrained crystal's, and the bare levels the strained film's.", "bare_work_function_eV": 3.53}, "fit": "2 cells of Ti₆O(10-11) on 4 of TlF(100), with [1-210] along [001], in 108.0 Å² and 180 atoms; the film is strained by +2.8% and −1.1% in the plane and −0.5% along its normal", "values": {"electron_barrier_eV": 0.96, "hole_barrier_eV": 2.53, "work_of_separation_J_per_m2": 1.59, "shortest_distance_across_A": 1.84, "interface_dipole_eV": -0.03}, "standard_errors": {"electron_barrier_eV": 0.11, "hole_barrier_eV": 0.11, "interface_dipole_eV": 0.07, "shortest_distance_across_A": 0.02}, "definitions": {"electron_barrier_eV": "The substrate's conduction edge less the Fermi level.", "hole_barrier_eV": "The Fermi level less the substrate's valence edge.", "work_of_separation_J_per_m2": "The energy to part the interface into two relaxed slabs, with the film still strained.", "shortest_distance_across_A": "The shortest distance between an atom of the substrate and one of the film.", "interface_dipole_eV": "How far joining raises the film's levels against the substrate's, from where a common vacuum level puts them.", "standard_errors": "Rough allowances for tied endings, a field in a slab, charge in r²SCAN's bands or a semimetal's gap on the k-mesh. They aren't statistical, and leave out the method's own error."}, "search": ["the learned potential PET-MAD, with D3's dispersion, relaxed 30 placings of 3 pairs of endings, and has a work of separation of 1.61 J/m² for this one", "TlF ends, before relaxing and in one cell of its face, in Tl₂, F₂ at 0.8 Å, F₂ at 2.4 Å", "Ti₆O ends, before relaxing and in one cell of its face, in Ti, Ti at 0.3 Å, Ti at 0.7 Å, Ti at 1.0 Å"], "other_endings": ["in the same DFT with Ti₆O ending in Ti, Ti at 0.3 Å, Ti₂ at 0.8 Å, Ti₂O at 1.5 Å, which ranks 0.01 J/m² behind: electron barrier 0.74 eV, hole barrier 2.75 eV, dipole +0.11 eV and work of separation 1.59 J/m², with a bare work function of 3.46 eV for Ti₆O and Ti–F nearest across (its joined cell's furthest atom, of Tl, moved 2.80 Å; less sure, for a rearranged joined cell and the start of a reaction or of mixing)", "in the same DFT with Ti₆O ending in Ti₂, Ti₂O at 0.8 Å, Ti₂O at 1.5 Å, Ti₂ at 2.1 Å, which ranks 0.12 J/m² behind: electron barrier 0.46 eV, hole barrier 3.03 eV, dipole +0.30 eV and work of separation 1.46 J/m², with a bare work function of 3.36 eV for Ti₆O and Ti–F nearest across (its joined cell's furthest atom, of F, moved 3.42 Å; less sure, for a rearranged joined cell and the start of a reaction or of mixing)", "another pair of endings ties with the first, in this ranking or in the potential's alone, so its values could have come first"], "bonding": "shortest distance across 1.84 Å (Ti–F, the film's atom first); contacts within 1.17 times their covalent radii and 0.7 Å of both atoms' shortest: Ti–F 3.7 per nm² at 1.84–1.94 Å, Ti–Tl 16.7 per nm² at 2.67–3.23 Å", "structure": {"cell_A": [[5.044, 0.0, 0.0], [0.0, 21.422, 0.0], [0.0, 0.0, 43.2]], "symbols": "Tl Tl F F F F Tl Tl Tl Tl F F F F Tl Tl Tl Tl F F F F Tl Tl Tl Tl F F F F Tl Tl Tl Tl F F F F Tl Tl Tl Tl F F F F Tl Tl Tl Tl F F F F Tl Tl Tl Tl F F F F Tl Tl Tl Tl F F F F Tl Tl Tl Tl F F F F Tl Tl Tl Tl F F F F Tl Tl Tl Tl F F F F Tl Tl Ti Ti Ti O Ti Ti O Ti Ti Ti Ti Ti Ti Ti Ti Ti Ti O Ti Ti O Ti Ti Ti Ti Ti Ti Ti Ti Ti Ti O Ti Ti O Ti Ti Ti Ti Ti Ti Ti Ti Ti Ti O Ti Ti O Ti Ti Ti Ti Ti Ti Ti Ti Ti Ti O Ti Ti O Ti Ti Ti Ti Ti Ti Ti Ti Ti Ti O Ti Ti O Ti Ti Ti Ti Ti Ti Ti", "substrate_atoms": 96, "positions_from_the_learned_potential_A": [[1.26, 2.63, 7.21], [3.78, 0.07, 7.2], [1.27, 5.04, 7.96], [3.79, 3.02, 7.96], [3.78, 0.34, 9.62], [1.26, 2.35, 9.63], [3.78, 2.74, 10.38], [1.26, 5.29, 10.38], [1.26, 2.61, 13.3], [3.78, 0.07, 13.3], [1.26, 5.02, 14.05], [3.78, 3.01, 14.05], [3.78, 0.34, 15.72], [1.26, 2.34, 15.72], [3.78, 2.75, 16.47], [1.26, 5.29, 16.47], [0.9, 2.48, 19.56], [3.31, 20.85, 19.8], [2.39, 4.55, 20.44], [3.36, 1.96, 20.26], [3.34, 0.52, 22.72], [0.85, 2.38, 21.97], [3.19, 3.19, 22.15], [0.66, 4.83, 23.64], [1.26, 7.98, 7.21], [3.78, 5.42, 7.2], [1.27, 10.39, 7.96], [3.79, 8.37, 7.96], [3.78, 5.69, 9.62], [1.26, 7.7, 9.63], [3.78, 8.1, 10.38], [1.26, 10.65, 10.38], [1.26, 7.96, 13.3], [3.78, 5.43, 13.3], [1.26, 10.37, 14.05], [3.78, 8.37, 14.05], [3.78, 5.69, 15.72], [1.26, 7.7, 15.72], [3.78, 8.1, 16.47], [1.26, 10.64, 16.47], [1.16, 7.82, 21.14], [4.15, 5.63, 19.33], [0.93, 10.29, 20.19], [3.51, 7.96, 19.99], [0.01, 5.29, 21.58], [3.23, 6.65, 23.14], [0.86, 8.58, 24.32], [3.18, 10.33, 22.67], [1.26, 13.34, 7.21], [3.78, 10.78, 7.2], [1.27, 15.75, 7.96], [3.79, 13.73, 7.96], [3.78, 11.05, 9.62], [1.26, 13.06, 9.63], [3.78, 13.45, 10.38], [1.26, 16.0, 10.38], [1.26, 13.32, 13.3], [3.78, 10.78, 13.3], [1.26, 15.73, 14.05], [3.78, 13.73, 14.05], [3.78, 11.05, 15.72], [1.26, 13.05, 15.72], [3.78, 13.46, 16.47], [1.26, 16.0, 16.47], [0.96, 12.87, 20.51], [3.56, 10.29, 19.38], [1.14, 16.24, 20.34], [3.38, 13.15, 21.6], [0.65, 11.67, 22.77], [0.82, 14.31, 23.02], [3.43, 14.26, 23.51], [1.2, 17.07, 22.51], [1.26, 18.69, 7.21], [3.78, 16.13, 7.2], [1.27, 21.1, 7.96], [3.79, 19.08, 7.96], [3.78, 16.4, 9.62], [1.26, 18.42, 9.63], [3.78, 18.81, 10.38], [1.26, 21.36, 10.38], [1.26, 18.67, 13.3], [3.78, 16.14, 13.3], [1.26, 21.08, 14.05], [3.78, 19.08, 14.05], [3.78, 16.4, 15.72], [1.26, 18.41, 15.72], [3.78, 18.81, 16.47], [1.26, 21.35, 16.47], [1.16, 18.43, 19.06], [3.66, 15.58, 19.67], [0.67, 21.39, 20.48], [3.81, 17.97, 19.55], [3.5, 16.03, 22.06], [1.77, 19.11, 21.4], [3.5, 19.17, 24.33], [0.8, 20.98, 22.69], [0.97, 3.96, 36.0], [0.25, 1.24, 35.6], [3.55, 9.05, 35.35], [1.93, 2.33, 35.35], [2.9, 6.09, 35.06], [3.62, 3.34, 34.73], [4.47, 7.38, 34.75], [2.67, 0.55, 34.52], [1.08, 8.44, 34.14], [0.31, 5.62, 33.95], [1.1, 2.83, 33.45], [2.76, 10.56, 33.19], [3.58, 7.78, 32.86], [2.85, 4.86, 32.52], [3.59, 2.06, 32.15], [0.26, 9.86, 31.9], [1.06, 7.1, 31.5], [4.42, 0.31, 31.36], [0.26, 4.2, 31.21], [1.04, 1.43, 30.83], [1.9, 5.33, 30.71], [2.75, 9.26, 30.6], [3.56, 6.47, 30.18], [2.76, 3.57, 29.92], [3.55, 0.79, 29.56], [0.25, 8.55, 29.24], [1.01, 5.79, 28.91], [0.23, 2.84, 28.53], [1.04, 0.06, 28.16], [2.78, 7.84, 27.88], [3.55, 5.09, 27.46], [4.44, 9.01, 27.38], [2.78, 2.17, 27.25], [1.06, 10.19, 27.02], [4.44, 3.34, 26.68], [0.27, 7.24, 26.69], [1.04, 4.55, 26.27], [0.3, 1.61, 25.93], [3.43, 9.52, 25.64], [3.07, 6.56, 24.96], [3.33, 3.62, 25.0], [2.99, 0.79, 24.56], [3.5, 14.67, 36.0], [2.77, 11.95, 35.6], [1.03, 19.77, 35.35], [4.45, 13.04, 35.35], [0.38, 16.8, 35.06], [1.09, 14.05, 34.73], [1.95, 18.09, 34.75], [0.15, 11.26, 34.52], [3.6, 19.15, 34.14], [2.83, 16.34, 33.95], [3.62, 13.54, 33.45], [0.24, 21.27, 33.19], [1.06, 18.49, 32.86], [0.33, 15.57, 32.52], [1.07, 12.77, 32.15], [2.78, 20.57, 31.9], [3.58, 17.81, 31.5], [1.9, 11.02, 31.36], [2.78, 14.91, 31.21], [3.56, 12.15, 30.83], [4.42, 16.04, 30.71], [0.23, 19.97, 30.6], [1.04, 17.18, 30.18], [0.24, 14.28, 29.93], [1.02, 11.51, 29.57], [2.78, 19.28, 29.22], [3.56, 16.5, 28.88], [2.77, 13.54, 28.53], [3.58, 10.76, 28.2], [0.26, 18.57, 27.85], [1.05, 15.77, 27.51], [1.91, 19.75, 27.34], [0.26, 12.86, 27.27], [3.57, 20.91, 26.92], [1.91, 14.01, 26.71], [2.74, 17.92, 26.7], [3.55, 15.2, 26.23], [2.82, 12.27, 25.94], [0.95, 20.26, 25.53], [0.4, 17.23, 25.3], [0.94, 14.35, 24.96], [0.46, 11.46, 24.61]], "relaxed_positions_A": [[1.26, 2.63, 7.21], [3.78, 0.07, 7.2], [1.27, 5.04, 7.96], [3.79, 3.02, 7.96], [3.78, 0.34, 9.62], [1.26, 2.35, 9.63], [3.78, 2.74, 10.38], [1.26, 5.29, 10.38], [1.26, 2.61, 13.3], [3.78, 0.07, 13.3], [1.26, 5.02, 14.05], [3.78, 3.01, 14.05], [3.78, 0.34, 15.72], [1.26, 2.34, 15.72], [3.78, 2.75, 16.47], [1.26, 5.29, 16.47], [0.95, 2.54, 19.59], [3.35, 20.93, 19.8], [2.4, 4.54, 20.46], [3.39, 1.99, 20.28], [3.33, 0.45, 22.7], [0.87, 2.35, 22.01], [3.25, 3.2, 22.2], [0.7, 4.74, 23.58], [1.26, 7.98, 7.21], [3.78, 5.42, 7.2], [1.27, 10.39, 7.96], [3.79, 8.37, 7.96], [3.78, 5.69, 9.62], [1.26, 7.7, 9.63], [3.78, 8.1, 10.38], [1.26, 10.65, 10.38], [1.26, 7.96, 13.3], [3.78, 5.43, 13.3], [1.26, 10.37, 14.05], [3.78, 8.37, 14.05], [3.78, 5.69, 15.72], [1.26, 7.7, 15.72], [3.78, 8.1, 16.47], [1.26, 10.64, 16.47], [1.16, 7.79, 21.14], [4.1, 5.65, 19.3], [0.96, 10.23, 20.16], [3.52, 7.97, 19.99], [-0.0, 5.18, 21.52], [3.3, 6.75, 23.13], [0.93, 8.62, 24.31], [3.27, 10.29, 22.56], [1.26, 13.34, 7.21], [3.78, 10.78, 7.2], [1.27, 15.75, 7.96], [3.79, 13.73, 7.96], [3.78, 11.05, 9.62], [1.26, 13.06, 9.63], [3.78, 13.45, 10.38], [1.26, 16.0, 10.38], [1.26, 13.32, 13.3], [3.78, 10.78, 13.3], [1.26, 15.73, 14.05], [3.78, 13.73, 14.05], [3.78, 11.05, 15.72], [1.26, 13.05, 15.72], [3.78, 13.46, 16.47], [1.26, 16.0, 16.47], [0.99, 12.82, 20.52], [3.59, 10.3, 19.34], [1.08, 16.32, 20.36], [3.43, 13.14, 21.6], [0.74, 11.66, 22.77], [0.91, 14.27, 22.98], [3.47, 14.28, 23.5], [1.11, 17.06, 22.54], [1.26, 18.69, 7.21], [3.78, 16.13, 7.2], [1.27, 21.1, 7.96], [3.79, 19.08, 7.96], [3.78, 16.4, 9.62], [1.26, 18.42, 9.63], [3.78, 18.81, 10.38], [1.26, 21.36, 10.38], [1.26, 18.67, 13.3], [3.78, 16.14, 13.3], [1.26, 21.08, 14.05], [3.78, 19.08, 14.05], [3.78, 16.4, 15.72], [1.26, 18.41, 15.72], [3.78, 18.81, 16.47], [1.26, 21.35, 16.47], [1.18, 18.51, 19.13], [3.63, 15.62, 19.66], [0.72, 21.39, 20.51], [3.78, 17.98, 19.52], [3.4, 16.06, 22.03], [1.84, 19.08, 21.47], [3.48, 19.16, 24.27], [0.79, 21.0, 22.72], [0.95, 3.93, 35.97], [0.23, 1.21, 35.57], [3.53, 9.03, 35.31], [1.91, 2.31, 35.32], [2.89, 6.06, 35.03], [3.6, 3.31, 34.7], [4.45, 7.35, 34.72], [2.65, 0.52, 34.49], [1.06, 8.41, 34.11], [0.29, 5.6, 33.92], [1.08, 2.8, 33.42], [2.75, 10.53, 33.16], [3.56, 7.75, 32.83], [2.83, 4.83, 32.49], [3.57, 2.03, 32.12], [0.24, 9.83, 31.87], [1.04, 7.07, 31.47], [4.4, 0.28, 31.33], [0.24, 4.17, 31.18], [1.02, 1.41, 30.8], [1.88, 5.3, 30.68], [2.73, 9.23, 30.57], [3.54, 6.44, 30.15], [2.72, 3.53, 29.9], [3.54, 0.79, 29.52], [0.23, 8.53, 29.23], [1.02, 5.81, 28.87], [0.22, 2.82, 28.52], [1.02, 0.06, 28.12], [2.8, 7.82, 27.84], [3.53, 5.1, 27.44], [4.45, 9.01, 27.36], [2.77, 2.18, 27.21], [1.07, 10.21, 26.98], [4.44, 3.36, 26.69], [0.27, 7.24, 26.65], [1.05, 4.55, 26.22], [0.24, 1.62, 25.89], [3.46, 9.57, 25.6], [3.07, 6.54, 24.94], [3.38, 3.7, 25.0], [2.94, 0.88, 24.53], [3.48, 14.64, 35.97], [2.75, 11.92, 35.57], [1.01, 19.74, 35.31], [4.43, 13.02, 35.32], [0.36, 16.77, 35.03], [1.08, 14.02, 34.7], [1.93, 18.06, 34.72], [0.13, 11.23, 34.49], [3.58, 19.12, 34.11], [2.81, 16.31, 33.92], [3.6, 13.51, 33.42], [0.22, 21.24, 33.16], [1.04, 18.46, 32.83], [0.31, 15.54, 32.49], [1.05, 12.74, 32.12], [2.76, 20.54, 31.87], [3.56, 17.78, 31.47], [1.88, 10.99, 31.33], [2.76, 14.88, 31.18], [3.54, 12.12, 30.8], [4.4, 16.02, 30.68], [0.21, 19.94, 30.57], [1.02, 17.15, 30.15], [0.21, 14.25, 29.91], [1.02, 11.52, 29.53], [2.74, 19.26, 29.19], [3.56, 16.53, 28.85], [2.77, 13.52, 28.51], [3.58, 10.77, 28.17], [0.26, 18.57, 27.85], [1.03, 15.77, 27.48], [1.9, 19.74, 27.31], [0.26, 12.88, 27.22], [3.55, 20.91, 26.83], [1.9, 14.04, 26.69], [2.71, 17.91, 26.64], [3.54, 15.22, 26.15], [2.76, 12.27, 25.93], [0.96, 20.3, 25.5], [0.33, 17.23, 25.29], [0.96, 14.44, 24.91], [0.44, 11.48, 24.62]], "largest_force_eV_per_A": 0.049}, "notes_on_the_results": {"warnings": ["The joined cell has rearranged, moving an atom of Tl in TlF by 2.9 Å, and another search could end elsewhere.", "The crystals have begun to react or mix, and the values include that. These atoms have lost at least half of their shortest bonds to their own crystal, and are bonded to the other: 3 Tl of TlF (from F to Ti) and 1 F of TlF (from Tl to Ti)."]}, "run_times": ["structure search with the learned potential PET-MAD and D3 (180 atoms): 484 s on 16 vCPUs (AMD EPYC).", "r²SCAN+rVV10 potentials and edges of a bulk crystal in our DFT code (8 atoms): 4 s on 16 vCPUs (AMD EPYC).", "HSE06 band edges of a bulk crystal in our DFT code (8 atoms): 8 s on 16 vCPUs (AMD EPYC).", "r²SCAN+rVV10 relaxation of a slab in our DFT code, 7 runs (84 to 180 atoms): 41 to 2,754 s each on 16 vCPUs (AMD EPYC, Intel Xeon).", "r²SCAN+rVV10 single point of a slab in our DFT code, 3 runs (180 atoms): 201 to 284 s each on 60 vCPUs (AMD EPYC, Intel Xeon).", "r²SCAN+rVV10 single point of a slab in our DFT code, 4 runs (84 to 96 atoms): 67 to 184 s each on 16 vCPUs (Intel Xeon)."]}